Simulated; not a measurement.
{"formula": "SrRu4P12", "space_group": "Im-3", "property": "plasma frequency and Fermi velocity", "method": {"name": "r²SCAN", "program": "The DFT code and BoltzTraP2 26.3.1", "known_error": "In our tests on 28 metals, its plasma frequencies missed the measured ones by 13% in the median and were mostly too high, most of all in the magnets Fe and FeSn, at 1.7 and 2.6 times the measured."}, "notes": ["BoltzTraP2 interpolated the bands from 119 irreducible k-points. The sums over the Fermi surface are at 300 K, without spin–orbit coupling. The plasma frequency is Drude's, unscreened. All electrons are taken to have one mean free path λ, which isn't calculated. Correlations that make electrons heavier are left out."], "structure": {"cell": {"a": 8.087}, "sites": [["Sr", "2a", 0, 0, 0], ["Ru", "8c", 0.25, 0.25, 0.25], ["P", "24g", 0, 0.1435, 0.3598]], "relaxed_in": "r²SCAN", "starting_structure": "a guess, made by putting other elements into another crystal's structure, and relaxing or resizing it with learned potentials"}, "values": {"plasma_frequency_eV": 1.79, "rms_fermi_velocity_1e5_m_per_s": 3.04, "resistivity_times_mean_free_path_1e-16_ohm_m2": 54.6}, "ground_state": {"method": "r²SCAN", "program": "dft", "energy_above_hull_meV_per_atom": 15, "magnetic_order": "none"}, "notes_on_the_results": {"notes": ["On their own k-mesh, these sums have 0.21 states per eV and atom at the Fermi level."]}, "run_times": {"this_property": ["r²SCAN single point with band energies (17 atoms, 6×6×6 k-mesh, bands at 23 k-points): 22 s on 4 vCPUs (AMD EPYC).", "r²SCAN single point with band energies, 4 runs (17 atoms, 6×6×6 k-mesh): from 9 s (bands at 57 k-points) to 24 s (bands at 320 k-points) on 16 vCPUs (AMD EPYC), summing to 68 s.", "BoltzTraP2, band interpolation and Boltzmann transport, 3 runs (17 atoms): from 4 s (6 bands, 23 irreducible k-points) to 4 s (6 bands, 119 irreducible k-points) on 4 vCPUs (AMD EPYC), summing to 12 s.", "Together these used 20 vCPU-minutes."]}}